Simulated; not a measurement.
{"material": "Pnma Ca₃SiO(100) on Pmmm KAuO₂(011)", "family": "junctions of semiconductors and insulators", "design": {"substrate": "KAuO2", "film": "Ca3SiO", "fit": 1}, "method": "One abrupt interface between two stoichiometric slabs in vacuum, at 0 K, with the film strained to the substrate. Indices are on the axes of each space group's standard setting. Each crystal was relaxed beforehand in r²SCAN+rVV10 in VASP. The learned potential PET-MAD ranked its faces and endings, and with D3 chose the arrangement, and but for magnetic metals and some other magnets set the film's thinning and inner displacements and each slab's far face, which DFT holds as they are. r²SCAN+rVV10 in our DFT code (PAW, 480 eV, dipole correction) relaxed up to 6 Å on each side of the interface, and the same atoms of each slab alone, for up to three pairs of endings. The values are those of the pair with the highest work of separation less the cost of its two cuts, which is the potential's less what the bare slabs gain in DFT. Band edges are those of the unstrained bulk crystals in HSE06, plus any spin–orbit shift from r²SCAN in VASP, lined up by the atoms' potentials in each slab's middle, and followed to the interface along any field there.", "check_against_measurements": {"summary": "The valence offsets were compared with published measurements on 103 pairs, whatever face was measured, and the conduction offsets on 40, many of them derived from measured gaps. They were 0.91 and 0.93 eV off (root mean square). Half of the valence offsets were within 0.38 eV, but 19 missed by over 1 eV, and the worst by 3.9 eV. Sorted afterwards, those with a face that is said to be made neutral by a partly filled plane, or with a warning of a field, did no better than predicting no change, and those with a gap of over 6 eV were about 1.2 eV off. The work and the dipole are unchecked. About a fifth of the library was added after this comparison: most of its magnets, ordered alloys and semimetals, every crystal of over 24 atoms, and those with Pr, Nd or a noble gas.", "properties": {"valence offset": {"bar": "missed, with a mean error in a change of 0.92 eV, against a bar of 0.35 and 1.76 for predicting no change", "least_change_taken_as_resolved": "0.95 eV"}, "conduction offset": {"bar": "missed, with a mean error in a change of 0.70 eV, against a bar of 0.35 and 1.42 for predicting no change", "least_change_taken_as_resolved": "0.95 eV"}}}, "warnings": ["Nothing tests how far the two crystals would react in time, or whether this interface could be grown. Other faces, endings or oxygen contents can give very different values."], "caution": "Some of these results are doubtful; see the notes after them.", "substrate": {"formula": "KAuO2", "space_group": "Pmmm", "lattice_lengths_A": [3.025, 3.519, 5.806], "face": "(011)", "cells_in_the_ending": 1, "outer_planes_before_relaxing": "O, KAu at 0.7 Å, O at 1.4 Å", "on_the_relaxed_bare_face": "each element's outermost atom lies at a depth of 0.0 Å for O, 0.5 Å for Au and 0.5 Å for K", "hse06_gap_eV": 2.9, "r2scan_rvv10_gap_without_spin_orbit_coupling_eV": 1.52, "spin_orbit_coupling_included": true, "bare_ionisation_energy_eV": 6.01, "bare_electron_affinity_eV": 3.11}, "film": {"formula": "Ca3SiO", "space_group": "Pnma", "lattice_lengths_A": [6.632, 9.374, 6.652], "face": "(100)", "cells_in_the_ending": 1, "outer_planes_before_relaxing": "Ca₂, Ca₂Si₂O₂ at 1.6 Å (the cut goes through a plane of Ca₄, and leaves it partly filled, with Ca₂)", "on_the_relaxed_bare_face": "each element's outermost atom lies at a depth of 0.0 Å for Ca, 1.2 Å for O and 1.4 Å for Si", "note": "The lattice lengths are the unstrained crystal's, and the bare levels the strained film's.", "hse06_gap_eV": 0.55, "r2scan_rvv10_gap_without_spin_orbit_coupling_eV": 0.27, "spin_orbit_coupling_included": false, "bare_ionisation_energy_eV": 1.87, "bare_electron_affinity_eV": 1.32}, "fit": "1 cell of Ca₃SiO(100) on 3 of KAuO₂(011), with [001] along [01-1], in 61.6 Å² and 166 atoms; the film is strained by +2.1% and −3.2% in the plane and +0.4% along its normal", "values": {"valence_offset_eV": 2.58, "conduction_offset_eV": 0.23, "work_of_separation_J_per_m2": 1.44, "shortest_distance_across_A": 2.25, "interface_dipole_eV": -1.56, "alignment": "staggered (type II), with the lower conduction edge in KAuO₂ and the higher valence edge in Ca₃SiO"}, "standard_errors": {"work_of_separation_J_per_m2": 0.01, "valence_offset_eV": 0.2, "conduction_offset_eV": 0.2, "interface_dipole_eV": 0.2}, "definitions": {"valence_offset_eV": "The film's valence edge less the substrate's.", "conduction_offset_eV": "The film's conduction edge less the substrate's.", "work_of_separation_J_per_m2": "The energy to part the interface into two relaxed slabs, with the film still strained.", "shortest_distance_across_A": "The shortest distance between an atom of the substrate and one of the film.", "interface_dipole_eV": "How far joining raises the film's levels against the substrate's, from where a common vacuum level puts them.", "standard_errors": "Rough allowances for tied endings, a field in a slab, charge in r²SCAN's bands or a semimetal's gap on the k-mesh. They aren't statistical, and leave out the method's own error."}, "search": ["the learned potential PET-MAD, with D3's dispersion, relaxed 48 placings of 3 pairs of endings, and has a work of separation of 1.75 J/m² for this one", "KAuO₂ ends, before relaxing and in one cell of its face, in O, KAu at 0.7 Å, O at 1.4 Å", "Ca₃SiO ends, before relaxing and in one cell of its face, in Ca₂, Ca₂Si₂O₂ at 1.6 Å (the cut goes through a plane of Ca₄, and leaves it partly filled, with Ca₂)"], "other_endings": ["in the same DFT with Ca₃SiO ending in Ca₂, Ca₂Si₂O₂ at 1.7 Å (the cut goes through a plane of Ca₄, and leaves it partly filled, with Ca₂), which ranks 0.01 J/m² behind: valence offset +2.62 eV, conduction offset +0.27 eV, dipole −1.54 eV and work of separation 1.45 J/m², with a bare ionisation energy of 1.86 eV for Ca₃SiO and Ca–O nearest across (its joined cell's furthest atom, of O, moved 2.55 Å; less sure, for a field in a slab, charge in r²SCAN's own bands, a rearranged joined cell, a rearranged bare slab and the start of a reaction or of mixing)", "in the same DFT with Ca₃SiO ending in Ca₂, Ca₂Si₂O₂ at 1.7 Å (the cut goes through a plane of Ca₄, and leaves it partly filled, with Ca₂), which ranks 0.01 J/m² behind: valence offset +2.58 eV, conduction offset +0.23 eV, dipole −1.55 eV and work of separation 1.45 J/m², with a bare ionisation energy of 1.89 eV for Ca₃SiO and Ca–O nearest across (its joined cell's furthest atom, of Au, moved 1.55 Å; less sure, for charge in r²SCAN's own bands, a rearranged joined cell and the start of a reaction or of mixing)", "another pair of endings ties with the first, in this ranking or in the potential's alone, so its values could have come first"], "bonding": "shortest distance across 2.25 Å (Ca–O, the film's atom first); contacts within 1.17 times their covalent radii and 0.7 Å of both atoms' shortest: Ca–O 13.0 per nm² at 2.25–2.79 Å, Ca–Au 4.9 per nm² at 2.81–2.98 Å", "structure": {"cell_A": [[0.0, 6.789, 0.0], [-9.075, 0.0, 0.0], [0.0, 0.0, 60.48]], "symbols": "O K Au O O K Au O O K Au O O K Au O O K Au O O K Au O O K Au O O K Au O O K Au O O K Au O O K Au O O K Au O O K Au O O K Au O O K Au O O K Au O O K Au O O K Au O O K Au O O K Au O O K Au O O K Au O O K Au O O K Au O Ca Ca Si Ca O O Ca Si Ca Ca Ca Ca Si Ca O O Ca Si Ca Ca Ca Ca Si Ca O O Ca Si Ca Ca Ca Ca Si Ca O O Ca Si Ca Ca Ca Ca Si Ca O O Ca Si Ca Ca Ca Ca Si Ca O O Ca Si Ca Ca Ca Ca Si Ca O O Ca Si Ca Ca", "substrate_atoms": 96, "positions_from_the_learned_potential_A": [[-4.53, 1.45, 6.93], [-6.04, 6.14, 7.49], [-6.05, 2.68, 7.4], [-4.53, 3.92, 7.89], [-4.54, 6.4, 9.83], [-6.05, 4.16, 10.41], [-6.05, 0.76, 10.48], [-4.54, 1.93, 11.12], [-4.54, 4.59, 12.75], [-6.05, 2.33, 13.44], [-6.05, 5.73, 13.44], [-4.54, 0.08, 14.14], [-4.54, 2.76, 15.76], [-6.05, 0.51, 16.45], [-6.05, 3.9, 16.45], [-4.54, 5.04, 17.15], [-4.54, 0.94, 18.77], [-6.05, 5.47, 19.46], [-6.05, 2.08, 19.46], [-4.54, 3.22, 20.16], [-4.54, 5.9, 21.78], [-6.05, 3.65, 22.47], [-6.05, 0.25, 22.47], [-4.54, 1.4, 23.17], [-4.59, 4.04, 24.96], [-6.07, 1.83, 25.7], [-6.11, 5.2, 25.61], [-4.6, 6.35, 26.31], [-5.09, 2.15, 28.55], [-6.54, 6.75, 28.69], [-6.69, 3.42, 28.93], [-5.1, 4.58, 29.53], [-1.51, 1.45, 6.93], [-3.02, 6.14, 7.49], [-3.02, 2.68, 7.4], [-1.51, 3.92, 7.89], [-1.51, 6.4, 9.83], [-3.02, 4.16, 10.41], [-3.02, 0.76, 10.48], [-1.51, 1.93, 11.12], [-1.51, 4.59, 12.75], [-3.02, 2.33, 13.44], [-3.02, 5.73, 13.44], [-1.51, 0.08, 14.14], [-1.51, 2.76, 15.76], [-3.02, 0.51, 16.45], [-3.02, 3.9, 16.45], [-1.51, 5.04, 17.15], [-1.51, 0.94, 18.77], [-3.02, 5.47, 19.46], [-3.02, 2.08, 19.46], [-1.51, 3.22, 20.16], [-1.51, 5.9, 21.78], [-3.02, 3.65, 22.47], [-3.02, 0.25, 22.47], [-1.51, 1.4, 23.17], [-1.58, 4.17, 24.72], [-3.05, 1.78, 25.39], [-3.09, 5.24, 25.55], [-1.57, 6.43, 26.17], [-2.03, 2.2, 28.55], [-3.49, 6.76, 28.67], [-3.54, 3.44, 28.97], [-2.2, 4.69, 29.73], [-7.56, 1.45, 6.93], [-9.07, 6.14, 7.49], [-9.07, 2.68, 7.4], [-7.56, 3.92, 7.89], [-7.56, 6.4, 9.83], [-9.07, 4.16, 10.41], [-9.07, 0.76, 10.48], [-7.56, 1.93, 11.12], [-7.56, 4.59, 12.75], [0.0, 2.33, 13.44], [0.0, 5.73, 13.44], [-7.56, 0.08, 14.14], [-7.56, 2.76, 15.76], [0.0, 0.51, 16.45], [0.0, 3.9, 16.45], [-7.56, 5.04, 17.15], [-7.56, 0.94, 18.77], [0.0, 5.47, 19.46], [0.0, 2.08, 19.46], [-7.56, 3.22, 20.16], [-7.56, 5.9, 21.78], [0.0, 3.65, 22.47], [0.0, 0.25, 22.47], [-7.56, 1.4, 23.17], [-7.62, 4.05, 24.91], [-9.01, 1.67, 25.31], [-0.06, 5.24, 25.53], [-7.64, 6.35, 26.28], [-8.15, 2.15, 28.53], [-0.47, 6.65, 28.75], [-1.07, 3.55, 27.29], [-8.0, 4.68, 29.69], [-0.5, 0.14, 53.55], [-5.14, 0.15, 53.55], [-2.82, 1.14, 52.11], [-7.36, 4.36, 52.55], [-5.13, 4.91, 52.37], [-0.51, 4.91, 52.37], [-2.82, 4.72, 52.36], [-7.35, 1.27, 52.07], [-0.65, 2.86, 50.84], [-4.98, 2.86, 50.84], [-0.38, 6.22, 50.48], [-5.25, 6.22, 50.48], [-2.82, 4.65, 49.02], [-7.35, 1.57, 48.95], [-5.09, 1.27, 48.96], [-0.54, 1.27, 48.95], [-2.81, 1.06, 48.99], [-7.35, 4.61, 48.92], [-0.72, 3.02, 47.38], [-4.91, 3.02, 47.38], [-0.37, 6.41, 47.3], [-5.26, 6.42, 47.3], [-2.81, 1.25, 45.69], [-7.35, 4.39, 45.67], [-5.08, 4.67, 45.67], [-0.54, 4.67, 45.67], [-2.81, 4.96, 45.67], [-7.35, 1.31, 45.65], [-0.72, 2.94, 44.05], [-4.9, 2.93, 44.05], [-0.36, 6.33, 43.97], [-5.25, 6.33, 43.96], [-2.81, 4.7, 42.36], [-7.35, 1.56, 42.35], [-5.08, 1.28, 42.34], [-0.54, 1.28, 42.34], [-2.81, 1.0, 42.34], [-7.35, 4.65, 42.33], [-0.72, 3.02, 40.72], [-4.91, 3.02, 40.72], [-0.37, 6.41, 40.64], [-5.26, 6.42, 40.64], [-2.81, 1.25, 39.03], [-7.35, 4.39, 39.02], [-5.08, 4.67, 39.01], [-0.54, 4.67, 39.01], [-2.81, 4.96, 39.01], [-7.35, 1.31, 39.0], [-0.72, 2.94, 37.39], [-4.9, 2.93, 37.39], [-0.36, 6.33, 37.31], [-5.25, 6.33, 37.31], [-2.8, 4.71, 35.84], [-7.36, 1.46, 35.66], [-5.08, 1.28, 35.76], [-0.55, 1.27, 35.76], [-2.8, 1.04, 35.65], [-7.35, 4.67, 35.81], [-0.62, 3.06, 33.92], [-4.97, 3.17, 34.21], [-0.49, 6.39, 33.84], [-5.15, 6.42, 33.8], [-2.81, 1.3, 32.54], [-7.37, 4.89, 31.85], [-5.09, 4.52, 32.48], [-0.55, 4.65, 32.41], [-2.8, 4.95, 31.88], [-7.39, 1.33, 32.54], [-0.5, 3.08, 30.19], [-5.12, 2.57, 31.13]], "relaxed_positions_A": [[-4.53, 1.45, 6.93], [-6.04, 6.14, 7.49], [-6.05, 2.68, 7.4], [-4.53, 3.92, 7.89], [-4.54, 6.4, 9.83], [-6.05, 4.16, 10.41], [-6.05, 0.76, 10.48], [-4.54, 1.93, 11.12], [-4.54, 4.59, 12.75], [-6.05, 2.33, 13.44], [-6.05, 5.73, 13.44], [-4.54, 0.08, 14.14], [-4.54, 2.76, 15.76], [-6.05, 0.51, 16.45], [-6.05, 3.9, 16.45], [-4.54, 5.04, 17.15], [-4.54, 0.94, 18.77], [-6.05, 5.47, 19.46], [-6.05, 2.08, 19.46], [-4.54, 3.22, 20.16], [-4.54, 5.9, 21.78], [-6.05, 3.65, 22.47], [-6.05, 0.25, 22.47], [-4.54, 1.4, 23.17], [-4.58, 4.04, 24.88], [-6.05, 1.86, 25.7], [-6.08, 5.21, 25.55], [-4.59, 6.38, 26.24], [-5.11, 2.16, 28.37], [-6.56, 6.75, 28.65], [-6.69, 3.42, 28.86], [-5.12, 4.59, 29.46], [-1.51, 1.45, 6.93], [-3.02, 6.14, 7.49], [-3.02, 2.68, 7.4], [-1.51, 3.92, 7.89], [-1.51, 6.4, 9.83], [-3.02, 4.16, 10.41], [-3.02, 0.76, 10.48], [-1.51, 1.93, 11.12], [-1.51, 4.59, 12.75], [-3.02, 2.33, 13.44], [-3.02, 5.73, 13.44], [-1.51, 0.08, 14.14], [-1.51, 2.76, 15.76], [-3.02, 0.51, 16.45], [-3.02, 3.9, 16.45], [-1.51, 5.04, 17.15], [-1.51, 0.94, 18.77], [-3.02, 5.47, 19.46], [-3.02, 2.08, 19.46], [-1.51, 3.22, 20.16], [-1.51, 5.9, 21.78], [-3.02, 3.65, 22.47], [-3.02, 0.25, 22.47], [-1.51, 1.4, 23.17], [-1.57, 4.12, 24.74], [-3.04, 1.8, 25.47], [-3.08, 5.24, 25.51], [-1.56, 6.42, 26.16], [-2.04, 2.18, 28.52], [-3.51, 6.75, 28.61], [-3.57, 3.42, 28.91], [-2.22, 4.65, 29.72], [-7.56, 1.45, 6.93], [-9.07, 6.14, 7.49], [-9.07, 2.68, 7.4], [-7.56, 3.92, 7.89], [-7.56, 6.4, 9.83], [-9.07, 4.16, 10.41], [-9.07, 0.76, 10.48], [-7.56, 1.93, 11.12], [-7.56, 4.59, 12.75], [0.0, 2.33, 13.44], [0.0, 5.73, 13.44], [-7.56, 0.08, 14.14], [-7.56, 2.76, 15.76], [0.0, 0.51, 16.45], [0.0, 3.9, 16.45], [-7.56, 5.04, 17.15], [-7.56, 0.94, 18.77], [0.0, 5.47, 19.46], [0.0, 2.08, 19.46], [-7.56, 3.22, 20.16], [-7.56, 5.9, 21.78], [0.0, 3.65, 22.47], [0.0, 0.25, 22.47], [-7.56, 1.4, 23.17], [-7.58, 4.04, 24.87], [-9.0, 1.66, 25.34], [-0.03, 5.23, 25.5], [-7.59, 6.36, 26.24], [-8.18, 2.2, 28.42], [-0.48, 6.61, 28.7], [-1.01, 3.55, 27.31], [-8.0, 4.66, 29.68], [-0.51, 0.15, 53.54], [-5.15, 0.15, 53.54], [-2.83, 1.15, 52.11], [-7.37, 4.36, 52.54], [-5.14, 4.91, 52.37], [-0.52, 4.91, 52.37], [-2.83, 4.72, 52.36], [-7.37, 1.27, 52.06], [-0.66, 2.87, 50.83], [-5.0, 2.86, 50.83], [-0.39, 6.22, 50.47], [-5.27, 6.22, 50.47], [-2.83, 4.65, 49.01], [-7.37, 1.58, 48.95], [-5.1, 1.28, 48.95], [-0.56, 1.28, 48.95], [-2.83, 1.06, 48.99], [-7.37, 4.62, 48.91], [-0.73, 3.03, 47.37], [-4.92, 3.02, 47.37], [-0.38, 6.42, 47.29], [-5.27, 6.42, 47.29], [-2.83, 1.26, 45.69], [-7.36, 4.39, 45.67], [-5.09, 4.68, 45.67], [-0.56, 4.68, 45.67], [-2.83, 4.96, 45.67], [-7.36, 1.31, 45.65], [-0.73, 2.94, 44.05], [-4.91, 2.93, 44.05], [-0.38, 6.33, 43.96], [-5.26, 6.33, 43.96], [-2.83, 4.7, 42.36], [-7.37, 1.57, 42.35], [-5.09, 1.28, 42.34], [-0.56, 1.28, 42.34], [-2.82, 1.0, 42.33], [-7.36, 4.65, 42.32], [-0.73, 3.03, 40.71], [-4.92, 3.02, 40.72], [-0.38, 6.42, 40.64], [-5.27, 6.42, 40.63], [-2.83, 1.26, 39.03], [-7.36, 4.39, 39.01], [-5.09, 4.68, 39.01], [-0.56, 4.68, 39.01], [-2.83, 4.96, 39.01], [-7.36, 1.31, 38.99], [-0.73, 2.94, 37.39], [-4.91, 2.93, 37.39], [-0.38, 6.33, 37.3], [-5.26, 6.33, 37.3], [-2.81, 4.72, 35.84], [-7.37, 1.46, 35.66], [-5.09, 1.28, 35.71], [-0.56, 1.27, 35.72], [-2.81, 1.07, 35.67], [-7.35, 4.65, 35.8], [-0.62, 3.07, 33.92], [-4.99, 3.19, 34.2], [-0.51, 6.4, 33.85], [-5.16, 6.43, 33.81], [-2.82, 1.34, 32.55], [-7.4, 4.93, 31.85], [-5.1, 4.55, 32.47], [-0.56, 4.67, 32.39], [-2.8, 4.98, 31.87], [-7.42, 1.38, 32.53], [-0.53, 3.08, 30.21], [-5.12, 2.64, 31.12]], "largest_force_eV_per_A": 0.072}, "notes_on_the_results": {"warnings": ["Ca₃SiO's bare levels, and so the dipole, are those of its partly filled plane, and may be far from a real surface's. So may the line-up, where the crystals hardly bond.", "In r²SCAN's narrower gaps the two crystals' bands overlap, so charge that passes between them may make the offsets too small.", "The joined cell has rearranged, moving an atom of Au in KAuO₂ by 1.6 Å, and another search could end elsewhere.", "The crystals have begun to react or mix, and the values include that. These atoms have lost at least half of their shortest bonds to their own crystal, and are bonded to the other: 2 O of KAuO₂ (from Au to Ca) and 1 Au of KAuO₂ (from O to Ca)."]}, "run_times": ["structure search with the learned potential PET-MAD and D3 (166 atoms): 604 s on 16 vCPUs (Intel Xeon).", "r²SCAN+rVV10 potentials and edges of a bulk crystal in our DFT code, 2 runs (4 to 20 atoms): 5 to 6 s each on 16 vCPUs (AMD EPYC).", "HSE06 band edges of a bulk crystal in our DFT code (4 atoms): 8 s on 16 vCPUs (Intel Xeon).", "HSE06 band edges of a bulk crystal in our DFT code (20 atoms): 9 s on 60 vCPUs (AMD EPYC).", "r²SCAN+rVV10 relaxation of a slab in our DFT code, 4 runs (96 to 166 atoms): 158 to 1,096 s each on 16 vCPUs (Intel Xeon).", "r²SCAN+rVV10 single point of a slab in our DFT code, 4 runs (96 to 166 atoms): 164 to 869 s each on 16 vCPUs (Intel Xeon).", "r²SCAN+rVV10 relaxation of a slab in our DFT code, 3 runs (70 atoms): 249 to 358 s each on 16 vCPUs (AMD EPYC, Intel Xeon).", "r²SCAN+rVV10 single point of a slab in our DFT code, 3 runs (70 atoms): 257 to 352 s each on 16 vCPUs (Intel Xeon)."]}